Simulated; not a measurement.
{"subject": "Diffusion of Mg in place of Al, with one Al vacancy, along the (112)[1-10] symmetric tilt boundary of CuAl2 (θ phase)", "series": ["Vacancies, alone or with a guest, diffusing along the (112)[1-10] symmetric tilt boundary of CuAl2 (θ phase), in which the moving element changes", "Diffusion of Mg in place of Al, with one Al vacancy, along grain boundaries of CuAl2 (θ phase), in which the boundary changes"], "method": "Plane-wave PAW r²SCAN, at a cutoff of 450 eV, with no spin–orbit coupling, zero-point energy, tunnelling or entropy. The periodic cell has 138 sites and one defect, 9.8 Å from its images. Its size is fixed, as are the atoms at its second boundary, 12.1 Å away. The perfect crystal's cell has 96 sites, and meshes that are about as dense. A learned potential proposed the defect's forms and the hops between them, some of several atoms at once, within about 4.5 Å of the boundary. An optimiser of ours then relaxed on r²SCAN's forces the forms that might be lowest, and the forms and saddles of the lowest routes, aiming at 0.03 eV/Å, on 6 k-points and with a Gaussian smearing of 0.25 eV. Those runs had no spin. It passed by those of the host's hops that the potential, corrected by the case's DFT results, put about 0.3 eV or more under their route's top. Hops in which atoms pass from site to site in a ring round the cell, or that take an antisite about half its width from the rest of the defect, were left out. Each relaxed hop was traced from end to end, in steps that move no atom by more than about 1 Å, so a short one may have no points but its ends and its top. No frequencies were calculated. Each energy is a single point on 31 k-points, with a search for lower electronic states, extrapolated from a smearing of 0.15 eV. There the program solves a few k-points and interpolates to the rest, and the search's trials take a coarser mesh. The other methods are such single points on r²SCAN's deciding structures, on 31 k-points, scaled to their own volume of CuAl2: PBEsol (360 eV, lengths × 1.0011) and RPBE (360 eV, lengths × 1.0199). Lengths, charges and moments are r²SCAN's. A route is a chain of hops that carries Mg on without end, at least partly along the named direction, and its migration barrier is its highest point over that defect's lowest form. A guest and its vacancy or extra atom travel together, within about half the cell's width, so routes on which they part are left out. Of the host's atoms only Al was sent from site to site, so forms and routes with antisites weren't sought, though any that turned up count. They could raise or lower the barrier. Each migration barrier counts from the lowest state in its own cell, so where the boundary binds the mover it can have a higher one than the crystal and still carry more.", "known_errors": "In random cases without a gap, a second search, twice as hard and on another potential, changed the easiest direction's value by 0.03 eV on average (2% of the mean value), and by over 0.1 eV in 4 of 32, and the other direction's by 0.02 eV on average (1% of the mean value), and by over 0.1 eV in 3 of 32. In tests, mostly of metals' grain boundaries, a new search in a cell of about twice the area changed the easiest direction's value by 0.15 eV on average (8% of the mean value), and by over 0.1 eV in 7 of 12, and the other direction's by 0.13 eV on average (6% of the mean value), and by over 0.1 eV in 3 of 11. One ordered boundary or interface at 0 K isn't a real one, which is more disordered and has many routes. ", "lab_check": "Too few measurements could be compared to pass or fail our migration barriers in conducting compounds. The mean error of r²SCAN was 1.56 eV for 3 loosely measured activation energies of guests in films of TiN (205% of their size, with all of ours too high). Such measurements disagree widely, and a film may have open gaps between its grains.", "clean_boundary": {"method": "r²SCAN", "crystal": "θ phase", "disorientation_deg": 59.03, "energy_J_m2": 0.232, "excess_volume_A": 0.06, "roomiest_hole_radius_A": 2.33, "roomiest_hole_radius_in_the_bulk_A": 1.85, "repeat_in_coincidence_cells": 2, "found_by": "A search of 14,672 trials on interatomic potentials, ranked by the learned PET-MAD, varied the grains' slide, the boundary's number of atoms and its repeat, at the crystal's composition. r²SCAN relaxed the lowest candidates, and this is the lowest of those that ended soundly, or the simplest that ties with it."}, "doubts": ["At the boundary a lone Al vacancy's lowest form has antisites in r²SCAN. Those weren't sought systematically beside the guest, so the pair may be only metastable, and its values don't compare with that vacancy's.", "Some of these results are doubtful; see the notes after them."], "in_the_perfect_crystal": [{"defect": "Mg in place of Al, with one Al vacancy", "searched": {"PET-MAD": {"starts": 122, "forms": 24, "paths": 54}, "r²SCAN": {"forms": 4, "paths": 3, "further_tops_looked_at": 3}}, "forms": [{"form": "A", "Mg": {"neighbours_A": {"Cu": [2.76, 2.76, 2.76, 2.76], "Al": [2.94, 2.94, 2.94, 2.94, 3.05, 3.05, 3.14, 3.14]}, "next_atom_beyond_those_A": 3.65, "Voronoi_volume_A3": 19.5, "from_the_nearest_Al_site_A": 0.53, "Bader_charge_e": 1.59}, "emptiest_Al_site_before_it_was_emptied": {"neighbours_A": {"Cu": [2.56, 2.56, 2.56, 2.56], "Al": [2.7, 2.85, 2.85, 3.07, 3.07, 3.07, 3.07, 3.19, 3.19, 3.19, 3.19]}, "next_atom_beyond_those_A": 4.24, "Voronoi_volume_A3": 15.6}, "nearest_atom_to_that_site_now_A": 2.17, "Mg_to_that_A": 2.17, "over_the_lowest_form_eV": {"r²SCAN": 0.0}}, {"form": "B", "Mg": {"neighbours_A": {"Cu": [2.6, 2.6, 2.66, 2.66], "Al": [2.93, 2.95, 2.98, 2.98, 3.11, 3.11, 3.21, 3.21, 3.24, 3.24]}, "next_atom_beyond_those_A": 4.13, "Voronoi_volume_A3": 17.9, "from_the_nearest_Al_site_A": 0.17, "Bader_charge_e": 1.57}, "emptiest_Al_site_before_it_was_emptied": {"neighbours_A": {"Cu": [2.56, 2.56, 2.56, 2.56], "Al": [2.7, 2.85, 2.85, 3.07, 3.07, 3.07, 3.07, 3.19, 3.19, 3.19, 3.19]}, "next_atom_beyond_those_A": 4.24, "Voronoi_volume_A3": 15.6}, "nearest_atom_to_that_site_now_A": 2.6, "Mg_to_that_A": 2.68, "over_the_lowest_form_eV": {"r²SCAN": 0.39}}, {"form": "C", "Mg": {"neighbours_A": {"Cu": [2.62, 2.63, 2.63, 2.63], "Al": [2.87, 2.93, 2.94, 3.05, 3.05, 3.05, 3.05, 3.16, 3.16, 3.26, 3.26]}, "next_atom_beyond_those_A": 4.21, "Voronoi_volume_A3": 16.5, "from_the_nearest_Al_site_A": 0.04, "Bader_charge_e": 1.58}, "emptiest_Al_site_before_it_was_emptied": {"neighbours_A": {"Cu": [2.56, 2.56, 2.56, 2.56], "Al": [2.7, 2.85, 2.85, 3.07, 3.07, 3.07, 3.07, 3.19, 3.19, 3.19, 3.19]}, "next_atom_beyond_those_A": 4.24, "Voronoi_volume_A3": 15.6}, "nearest_atom_to_that_site_now_A": 2.59, "Mg_to_that_A": 5.83, "over_the_lowest_form_eV": {"r²SCAN": 0.48}}, {"form": "D", "Mg": {"neighbours_A": {"Cu": [2.62, 2.62, 2.62, 2.62], "Al": [2.87, 2.94, 2.96, 3.04, 3.04, 3.05, 3.05, 3.15, 3.15, 3.26, 3.26]}, "next_atom_beyond_those_A": 4.19, "Voronoi_volume_A3": 16.5, "from_the_nearest_Al_site_A": 0.07, "Bader_charge_e": 1.58}, "emptiest_Al_site_before_it_was_emptied": {"neighbours_A": {"Cu": [2.56, 2.56, 2.56, 2.56], "Al": [2.7, 2.85, 2.85, 3.07, 3.07, 3.07, 3.07, 3.19, 3.19, 3.19, 3.19]}, "next_atom_beyond_those_A": 4.24, "Voronoi_volume_A3": 15.6}, "nearest_atom_to_that_site_now_A": 2.59, "Mg_to_that_A": 4.93, "over_the_lowest_form_eV": {"r²SCAN": 0.49}}], "main_hops": [{"hop": 1, "between_forms": ["B", "B"], "atoms_that_move_A": [["Mg", 2.51]], "Mg_at_the_top": {"neighbours_A": {"Cu": [2.42, 2.42]}, "next_atom_beyond_those_A": 2.82, "Voronoi_volume_A3": 19.7, "Bader_charge_e": 1.56}, "top_over_its_two_ends_eV": {"r²SCAN": [0.41, 0.41]}, "top_over_the_lowest_form_eV": {"r²SCAN": 0.8}}, {"hop": 2, "between_forms": ["C", "D"], "atoms_that_move_A": [["Al", 2.59]], "Al_at_the_top": {"neighbours_A": {"Cu": [2.33, 2.33]}, "next_atom_beyond_those_A": 2.79, "Voronoi_volume_A3": 19.0, "Bader_charge_e": 1.22}, "top_over_its_two_ends_eV": {"r²SCAN": [0.55, 0.54]}, "top_over_the_lowest_form_eV": {"r²SCAN": 1.03}}], "lowest_route_in_any_direction": {"hops_in_a_repeat": 10, "repeat_A": 4.8, "highest_hop": 2, "migration_barrier_eV": {"r²SCAN": 1.03, "PBEsol": 0.98, "RPBE": 0.95}}}], "at_the_boundary": [{"defect": "Mg in place of Al, with one Al vacancy", "searched": {"PET-MAD": {"starts": 732, "forms": 400, "paths": 396}, "r²SCAN": {"forms": 36, "paths": 27, "further_tops_looked_at": 7}}, "forms": [{"form": "A", "Mg": {"height_A": 1.02, "neighbours_A": {"Cu": [2.57, 2.68, 2.77, 2.9], "Al": [2.94, 2.95, 3.0, 3.01, 3.01, 3.09, 3.17, 3.19, 3.25, 3.36, 3.36]}, "next_atom_beyond_those_A": 4.16, "Voronoi_volume_A3": 17.9, "from_the_nearest_Al_site_A": 0.14}, "antisites": ["Cu on Al, 2.5 Å from the empty site"], "element_of_the_empty_site": "Cu", "emptiest_Al_site_before_it_was_emptied": {"height_A": 0.22, "neighbours_A": {"Cu": [2.43, 2.46, 2.49], "Al": [2.66, 2.68, 2.82, 2.92, 2.94, 2.96, 2.99, 3.01, 3.06]}, "next_atom_beyond_those_A": 3.76, "Voronoi_volume_A3": 14.9}, "nearest_atom_to_that_site_now_A": 0.18, "Mg_to_that_A": 2.59, "host_atoms_well_off_their_sites": 1, "over_the_lowest_form_eV": {"r²SCAN": 0.0}}, {"form": "B", "Mg": {"height_A": 0.83, "neighbours_A": {"Cu": [2.66, 2.68, 2.75, 2.92, 3.0], "Al": [2.77, 2.9, 2.93, 2.95, 2.96, 3.08, 3.1, 3.15, 3.21, 3.26]}, "next_atom_beyond_those_A": 4.18, "Voronoi_volume_A3": 17.0, "from_the_nearest_Al_site_A": 0.07}, "antisites": ["Cu on Al, 2.5 Å from the empty site"], "element_of_the_empty_site": "Cu", "emptiest_Al_site_before_it_was_emptied": {"height_A": 0.2, "neighbours_A": {"Cu": [2.45, 2.46, 2.54], "Al": [2.72, 2.76, 2.81, 2.84, 2.84, 2.87, 2.9, 3.06]}, "next_atom_beyond_those_A": 3.19, "Voronoi_volume_A3": 14.9}, "nearest_atom_to_that_site_now_A": 0.06, "Mg_to_that_A": 2.77, "host_atoms_well_off_their_sites": 1, "over_the_lowest_form_eV": {"r²SCAN": 0.1}}, {"form": "C", "Mg": {"height_A": 0.97, "neighbours_A": {"Cu": [2.59, 2.75, 2.85], "Al": [2.77, 2.89, 2.99, 3.01, 3.06, 3.06, 3.23, 3.25]}, "next_atom_beyond_those_A": 3.34, "Voronoi_volume_A3": 19.2, "from_the_nearest_Al_site_A": 0.12}, "emptiest_Al_site_before_it_was_emptied": {"height_A": 1.06, "neighbours_A": {"Cu": [2.47, 2.58, 2.59], "Al": [2.76, 2.78, 2.88, 2.92, 3.0, 3.03, 3.06, 3.11, 3.13, 3.15]}, "next_atom_beyond_those_A": 3.18, "Voronoi_volume_A3": 15.9}, "nearest_atom_to_that_site_now_A": 2.51, "Mg_to_that_A": 3.02, "over_the_lowest_form_eV": {"r²SCAN": 0.53}}, {"form": "D", "Mg": {"height_A": 0.64, "neighbours_A": {"Cu": [2.5, 2.58, 2.67, 2.72, 3.02], "Al": [2.7, 2.78, 2.78, 2.82, 2.89, 2.97]}, "next_atom_beyond_those_A": 3.6, "Voronoi_volume_A3": 16.0, "from_the_nearest_Al_site_A": 0.1}, "emptiest_Al_site_before_it_was_emptied": {"height_A": 0.2, "neighbours_A": {"Cu": [2.45, 2.46, 2.54], "Al": [2.72, 2.76, 2.81, 2.84, 2.84, 2.87, 2.9, 3.06]}, "next_atom_beyond_those_A": 3.19, "Voronoi_volume_A3": 14.9}, "nearest_atom_to_that_site_now_A": 2.05, "Mg_to_that_A": 4.26, "over_the_lowest_form_eV": {"r²SCAN": 0.81}}, {"form": "E", "Mg": {"height_A": 0.79, "neighbours_A": {"Cu": [2.57, 2.72, 2.78, 2.92, 3.12], "Al": [2.77, 2.91, 2.93, 3.0, 3.0, 3.09, 3.19, 3.2, 3.27, 3.38]}, "next_atom_beyond_those_A": 4.32, "Voronoi_volume_A3": 17.8, "from_the_nearest_Al_site_A": 0.3}, "emptiest_Al_site_before_it_was_emptied": {"height_A": 1.04, "neighbours_A": {"Cu": [2.47, 2.62, 2.85], "Al": [2.66, 2.86, 2.87, 2.99, 3.03, 3.05, 3.15]}, "next_atom_beyond_those_A": 3.31, "Voronoi_volume_A3": 17.6}, "nearest_atom_to_that_site_now_A": 2.5, "Mg_to_that_A": 2.75, "over_the_lowest_form_eV": {"r²SCAN": 0.82}}, {"form": "F", "Mg": {"height_A": 0.5, "neighbours_A": {"Cu": [2.47, 2.61, 2.61, 2.65, 2.8], "Al": [2.75, 2.86, 2.93, 2.96, 2.97]}, "next_atom_beyond_those_A": 3.67, "Voronoi_volume_A3": 17.8, "from_the_nearest_Al_site_A": 0.36}, "emptiest_Al_site_before_it_was_emptied": {"height_A": 0.87, "neighbours_A": {"Cu": [2.53, 2.63, 2.69, 2.94, 3.1], "Al": [2.74, 2.81, 2.82, 2.86, 2.99, 3.01, 3.14, 3.18]}, "next_atom_beyond_those_A": 3.28, "Voronoi_volume_A3": 16.0}, "nearest_atom_to_that_site_now_A": 2.38, "Mg_to_that_A": 2.38, "over_the_lowest_form_eV": {"r²SCAN": 0.82}}], "main_hops": [{"hop": 1, "between_forms": ["C", "E"], "atoms_that_move_A": [["Mg", 2.75]], "Mg_at_the_top": {"height_A": 0.21, "neighbours_A": {"Cu": [2.52, 2.57, 2.9], "Al": [2.65, 2.75, 2.89, 2.97, 3.16]}, "next_atom_beyond_those_A": 3.48, "Voronoi_volume_A3": 20.7}, "top_over_its_two_ends_eV": {"r²SCAN": [0.71, 0.42]}, "top_over_the_lowest_form_eV": {"r²SCAN": 1.24}}, {"hop": 2, "between_forms": ["one that isn't listed", "one that isn't listed"], "atoms_that_move_A": [["Al", 3.09]], "Al_at_the_top": {"height_A": 1.5, "neighbours_A": {"Cu": [2.4, 2.45], "Al": [2.55, 2.61, 2.74, 2.82]}, "next_atom_beyond_those_A": 3.07, "Voronoi_volume_A3": 17.5}, "top_over_the_lowest_form_eV": {"r²SCAN": 1.37}}, {"hop": 3, "between_forms": ["D", "one that isn't listed"], "atoms_that_move_A": [["Al", 2.46]], "Al_at_the_top": {"height_A": 0.56, "neighbours_A": {"Cu": [2.42, 2.45], "Al": [2.65, 2.66, 2.81, 2.89, 3.02]}, "next_atom_beyond_those_A": 3.23, "Voronoi_volume_A3": 17.7}, "top_over_the_lowest_form_eV": {"r²SCAN": 1.37}}, {"hop": 4, "between_forms": ["one that isn't listed", "one that isn't listed"], "atoms_that_move_A": [["Al", 3.15], ["Cu", 1.02]], "Al_at_the_top": {"height_A": 0.13, "neighbours_A": {"Cu": [2.31, 2.34, 2.47], "Mg": [2.69], "Al": [2.8, 2.87]}, "next_atom_beyond_those_A": 3.19, "Voronoi_volume_A3": 18.9}, "top_over_the_lowest_form_eV": {"r²SCAN": 1.4}}, {"hop": 5, "between_forms": ["D", "F"], "atoms_that_move_A": [["Al", 2.8]], "Al_at_the_top": {"height_A": 0.24, "neighbours_A": {"Cu": [2.48, 2.79, 2.89, 3.0], "Al": [2.6, 2.66, 2.74, 2.84]}, "next_atom_beyond_those_A": 3.4, "Voronoi_volume_A3": 18.9}, "top_over_its_two_ends_eV": {"r²SCAN": [0.59, 0.58]}, "top_over_the_lowest_form_eV": {"r²SCAN": 1.4}}], "lowest_route_along_[1-10]": {"hops_in_a_repeat": 26, "repeat_A": {"[1-10]": 8.49, "[11-1]": 4.88}, "highest_hop": 5, "migration_barrier_eV": {"r²SCAN": 1.4, "PBEsol": 1.39, "RPBE": 1.21}}, "lowest_route_along_[11-1]": {"hops_in_a_repeat": 26, "repeat_A": {"[1-10]": 8.49, "[11-1]": 4.88}, "highest_hop": 5, "migration_barrier_eV": {"r²SCAN": 1.4, "PBEsol": 1.39, "RPBE": 1.21}}}], "result": {"in the perfect crystal": {"migration_barrier_eV": {"r²SCAN": 1.03, "PBEsol": 0.98, "RPBE": 0.95}}, "along [1-10]": {"migration_barrier_eV": {"r²SCAN": 1.4, "PBEsol": 1.39, "RPBE": 1.21}}, "along [11-1]": {"migration_barrier_eV": {"r²SCAN": 1.4, "PBEsol": 1.39, "RPBE": 1.21}}, "segregation_energy_eV_negative_if_bound": {"r²SCAN": -0.81, "PBEsol": -0.93, "RPBE": -0.76}, "easiest_top_over_the_lowest_state_in_the_perfect_crystal_eV": {"r²SCAN": 0.6, "PBEsol": 0.46, "RPBE": 0.44}, "easiest_direction_less_the_perfect_crystal_eV": {"r²SCAN": 0.38, "PBEsol": 0.42, "RPBE": 0.26}, "agreement": "The methods agree on the sign. In r²SCAN, PBEsol and RPBE the migration barrier is higher along the boundary. They span 0.16 eV, or 38% of the largest.", "with_the_segregation_energy_counted": {"about": "That difference plus the segregation energy is the change in the activation energy of the flux that this defect carries, while it's dilute and in equilibrium with the perfect crystal. A strongly bound one soon fills its sites, and then gains less. Another defect may carry more.", "easiest_direction_less_the_perfect_crystal_eV": {"r²SCAN": -0.43, "PBEsol": -0.52, "RPBE": -0.51}, "agreement": "The methods agree on the sign. In r²SCAN, PBEsol and RPBE that flux has a lower activation energy along the boundary. They span 0.09 eV, or 17% of the largest."}, "log10_rates": {"about": "The common logarithm of (kT/h) exp(−E/kT), per second, with that migration barrier as E. The prefactor is assumed, and entropies and correlation are left out, so it may be off by a few powers of ten. It's for a defect that is already there.", "at_100_C": {"easiest direction": {"r²SCAN": -6.0, "PBEsol": -5.9, "RPBE": -3.5, "spread": 2.5}, "perfect crystal": {"r²SCAN": -1.0, "PBEsol": -0.3, "RPBE": 0.1, "spread": 1.1}}, "at_400_C": {"easiest direction": {"r²SCAN": 2.7, "PBEsol": 2.7, "RPBE": 4.1, "spread": 1.4}, "perfect crystal": {"r²SCAN": 5.4, "PBEsol": 5.8, "RPBE": 6.0, "spread": 0.6}}}}, "structures": {"of": "Mg in place of Al, with one Al vacancy, at the boundary, relaxed in r²SCAN", "cell_A": [[8.4873, 4.8752, 0.0], [0.0, 9.7504, 0.0], [0.0, 0.0, 24.1337]], "boundary_at_z_A": 12.07, "symbols": "Cu Cu Cu Cu Cu Cu Cu Cu Cu Cu Cu Al Al Al Al Al Al Al Al Al Al Al Al Al Al Al Cu Cu Cu Cu Cu Cu Cu Cu Cu Cu Cu Cu Cu Cu Cu Cu Cu Cu Cu Cu Cu Cu Cu Cu Cu Cu Cu Cu Cu Cu Cu Cu Cu Cu Cu Al Al Al Al Al Al Al Al Al Al Al Al Al Al Al Al Al Al Al Al Al Al Al Al Al Al Al Al Al Al Al Al Al Al Al Al Al Al Al Al Al Al Al Al Al Al Al Al Al Al Al Al Al Al Al Al Al Al Al Al Al Al Al Al Al Al Al Al Al Al Al Al Al Al Al Mg", "lowest_form_A": [[2.21, 10.49, 0.03], [5.4, 8.66, 0.21], [7.33, 7.24, 1.54], [7.44, 12.09, 1.56], [3.24, 7.19, 1.64], [3.24, 2.31, 1.65], [5.28, 12.27, 22.18], [5.28, 7.36, 22.19], [1.08, 7.25, 22.24], [1.07, 2.35, 22.29], [2.49, 5.52, 24.07], [5.26, 6.21, 0.24], [5.37, 11.35, 0.3], [1.02, 3.48, 0.87], [1.04, 8.43, 1.06], [6.68, 4.68, 1.79], [3.84, 9.62, 1.83], [6.82, 9.65, 1.85], [3.94, 4.65, 1.85], [4.6, 9.84, 22.17], [7.44, 8.48, 22.81], [7.35, 13.24, 23.09], [3.24, 3.05, 23.46], [3.14, 7.98, 23.46], [8.26, 5.86, 23.91], [8.46, 10.73, 23.94], [7.45, 6.04, 3.76], [7.49, 10.94, 3.8], [3.23, 6.02, 3.81], [3.22, 10.9, 3.84], [7.49, 4.86, 5.88], [7.47, 9.74, 5.88], [3.21, 9.72, 5.92], [3.23, 4.83, 5.9], [7.47, 13.44, 8.01], [7.5, 8.54, 7.95], [3.21, 8.52, 8.0], [3.25, 3.66, 7.99], [3.3, 2.47, 10.09], [3.22, 7.26, 10.1], [7.42, 7.41, 10.15], [7.48, 12.19, 10.2], [5.96, 9.22, 12.05], [8.56, 3.9, 11.92], [3.23, 6.01, 12.35], [1.12, 7.34, 13.62], [1.03, 2.56, 13.64], [5.24, 7.42, 13.66], [5.26, 12.26, 13.72], [1.01, 8.56, 15.81], [1.0, 3.7, 15.85], [5.24, 8.58, 15.86], [5.26, 3.73, 15.85], [1.01, 9.77, 17.91], [1.01, 4.9, 17.92], [5.26, 4.91, 17.95], [5.24, 9.8, 17.96], [1.0, 1.22, 20.01], [1.0, 6.1, 20.0], [5.26, 6.14, 20.04], [5.26, 11.0, 20.06], [1.13, 5.89, 2.4], [1.08, 1.11, 2.42], [5.34, 12.13, 3.08], [5.32, 7.3, 3.1], [8.25, 13.34, 3.79], [8.25, 8.43, 3.8], [2.42, 3.54, 3.83], [2.44, 8.42, 3.84], [5.36, 4.74, 4.48], [5.35, 9.62, 4.48], [1.09, 1.24, 5.24], [1.11, 6.12, 5.24], [6.72, 7.29, 5.89], [6.72, 12.18, 5.9], [3.99, 7.28, 5.91], [4.0, 2.39, 5.91], [1.09, 8.47, 6.58], [1.11, 3.59, 6.55], [5.37, 4.93, 7.3], [5.34, 9.81, 7.32], [8.28, 11.03, 7.97], [8.22, 6.12, 8.03], [2.43, 10.98, 8.03], [2.47, 6.09, 7.99], [5.36, 7.28, 8.59], [5.4, 12.18, 8.64], [1.08, 8.56, 9.43], [1.12, 3.78, 9.37], [6.71, 9.86, 9.85], [6.9, 4.89, 10.21], [3.95, 9.75, 10.04], [4.04, 4.84, 10.07], [1.11, 6.22, 10.99], [5.31, 11.73, 11.37], [5.35, 6.82, 11.31], [0.0, 3.89, 11.86], [3.02, 8.45, 12.23], [3.14, 3.32, 12.36], [7.46, 11.18, 12.87], [7.48, 6.13, 12.96], [1.6, 9.91, 13.81], [4.9, 4.94, 13.72], [1.64, 4.97, 13.86], [4.4, 9.94, 13.93], [7.33, 8.72, 14.42], [7.42, 13.51, 14.39], [3.13, 2.46, 15.14], [3.15, 7.31, 15.1], [0.21, 1.3, 15.85], [0.22, 6.18, 15.83], [6.03, 11.06, 15.87], [6.03, 6.2, 15.87], [3.12, 9.86, 16.52], [3.14, 5.0, 16.51], [7.38, 13.39, 17.25], [7.36, 8.52, 17.27], [1.77, 7.33, 17.92], [1.78, 2.46, 17.92], [4.48, 7.36, 17.96], [4.5, 12.23, 17.94], [7.38, 6.17, 18.58], [7.37, 11.05, 18.58], [3.13, 9.71, 19.35], [3.14, 4.84, 19.35], [0.2, 3.6, 19.99], [0.22, 8.49, 19.99], [6.04, 3.67, 20.04], [6.02, 8.55, 20.05], [3.13, 7.38, 20.68], [3.13, 2.5, 20.68], [7.38, 5.94, 21.37], [7.39, 10.93, 21.39], [1.72, 4.75, 21.91], [1.76, 9.65, 21.92], [4.55, 4.92, 22.08], [1.23, 11.03, 11.04]], "top_of_the_easiest_route_A": [[2.21, 10.49, 0.03], [5.4, 8.66, 0.21], [7.33, 7.24, 1.54], [7.44, 12.09, 1.56], [3.24, 7.19, 1.64], [3.24, 2.31, 1.65], [5.28, 12.27, 22.18], [5.28, 7.36, 22.19], [1.08, 7.25, 22.24], [1.07, 2.35, 22.29], [2.49, 5.52, 24.07], [5.26, 6.21, 0.24], [5.37, 11.35, 0.3], [1.02, 3.48, 0.87], [1.04, 8.43, 1.06], [6.68, 4.68, 1.79], [3.84, 9.62, 1.83], [6.82, 9.65, 1.85], [3.94, 4.65, 1.85], [4.6, 9.84, 22.17], [7.44, 8.48, 22.81], [7.35, 13.24, 23.09], [3.24, 3.05, 23.46], [3.14, 7.98, 23.46], [8.26, 5.86, 23.91], [8.46, 10.73, 23.94], [7.46, 6.04, 3.74], [7.5, 10.92, 3.8], [3.24, 6.0, 3.82], [3.23, 10.89, 3.83], [7.49, 4.85, 5.82], [7.49, 9.69, 5.87], [3.26, 9.68, 5.89], [3.24, 4.79, 5.89], [7.5, 13.42, 7.89], [7.5, 8.48, 7.97], [3.26, 8.48, 7.98], [3.24, 3.59, 8.0], [3.23, 2.31, 10.12], [3.28, 7.28, 10.1], [7.46, 7.3, 10.27], [7.51, 12.29, 10.05], [6.26, 8.88, 12.08], [6.26, 4.2, 12.15], [2.78, 5.85, 12.12], [1.12, 7.26, 13.64], [1.03, 2.58, 13.63], [5.26, 7.44, 13.77], [5.13, 12.38, 13.83], [1.0, 8.58, 15.78], [0.95, 3.66, 15.92], [5.25, 8.64, 15.91], [5.25, 3.77, 15.92], [1.0, 9.77, 17.91], [0.99, 4.91, 17.96], [5.24, 4.95, 17.99], [5.24, 9.83, 17.99], [1.0, 1.23, 20.01], [0.99, 6.12, 20.02], [5.25, 6.15, 20.06], [5.25, 11.02, 20.08], [1.14, 5.88, 2.39], [1.09, 1.12, 2.4], [5.35, 12.12, 3.08], [5.33, 7.29, 3.08], [8.26, 13.32, 3.76], [8.26, 8.42, 3.78], [2.43, 3.53, 3.83], [2.45, 8.4, 3.83], [5.36, 4.74, 4.45], [5.37, 9.6, 4.46], [1.11, 1.22, 5.22], [1.13, 6.08, 5.22], [6.74, 7.27, 5.87], [6.7, 12.16, 5.85], [4.03, 7.25, 5.88], [4.01, 2.37, 5.9], [1.13, 8.45, 6.51], [1.11, 3.54, 6.55], [5.36, 4.9, 7.28], [5.39, 9.76, 7.31], [8.28, 11.01, 7.84], [8.27, 6.12, 7.94], [2.48, 10.94, 7.97], [2.53, 6.06, 7.93], [5.4, 7.22, 8.66], [5.38, 12.1, 8.65], [1.14, 8.83, 9.32], [1.1, 3.53, 9.39], [6.94, 9.8, 9.93], [6.72, 4.92, 9.87], [4.0, 9.69, 10.04], [3.87, 4.72, 10.1], [1.12, 6.16, 10.24], [1.17, 1.37, 11.16], [5.28, 6.59, 11.43], [0.18, 8.63, 11.85], [3.12, 3.23, 12.38], [3.22, 8.31, 12.34], [8.48, 9.95, 12.31], [7.47, 6.26, 12.97], [1.79, 9.93, 13.83], [4.62, 5.06, 13.85], [1.91, 4.94, 14.16], [4.6, 9.96, 13.86], [7.36, 8.7, 14.48], [7.38, 13.37, 14.38], [3.09, 2.49, 15.2], [3.16, 7.36, 15.17], [0.21, 1.27, 15.8], [0.19, 6.18, 15.86], [6.02, 11.11, 15.9], [6.02, 6.23, 15.91], [3.11, 9.87, 16.53], [3.13, 5.03, 16.61], [7.38, 13.44, 17.26], [7.34, 8.54, 17.32], [1.75, 7.34, 17.92], [1.77, 2.45, 17.94], [4.47, 7.39, 17.98], [4.48, 12.26, 17.98], [7.38, 6.18, 18.59], [7.37, 11.08, 18.59], [3.12, 9.73, 19.35], [3.12, 4.86, 19.4], [0.19, 3.61, 20.0], [0.21, 8.5, 19.99], [6.03, 3.69, 20.06], [6.02, 8.57, 20.07], [3.13, 7.39, 20.69], [3.12, 2.5, 20.69], [7.38, 5.94, 21.38], [7.39, 10.93, 21.4], [1.72, 4.75, 21.92], [1.75, 9.65, 21.92], [4.54, 4.93, 22.09], [5.52, 11.49, 11.56]]}, "notes_on_the_results": {"doubts": ["For Mg in place of Al, with one Al vacancy, at the boundary: its lowest form has an atom on another element's site, and might come apart. Such forms weren't sought systematically, so other cells may have one that was missed. In r²SCAN, at the relaxations' settings, it lies 0.15 eV under the lowest relaxed form with none, from which its barriers would be that much lower. The relaxed hops of its routes don't pass that form, so its barriers assume equilibrium between the forms, and leaving it may take more."]}, "run_times": ["search for forms and paths on the learned potential PET-MAD (137 atoms): 3,989 s on 16 vCPUs (Intel Xeon).", "r²SCAN relaxations of forms, paths and saddles in the DFT code, 21 runs (137 atoms): 16 to 106 s each on one H100.", "force constants on the learned potential PET-MAD, from which DFT's optimiser starts, 17 runs (137 atoms): 32 to 221 s each on 8 vCPUs (AMD EPYC, Intel Xeon).", "search for forms and paths on the learned potential PET-MAD, 13 runs (95 to 137 atoms): 2 to 434 s each on 8 vCPUs (AMD EPYC, Intel Xeon).", "r²SCAN single point, with a search for lower electronic states, in the DFT code, 11 runs (137 atoms): 29 to 37 s each on one H100.", "PBEsol stresses of the perfect crystal, for its lattice, in the DFT code (6 atoms): 51 s on 16 vCPUs (AMD EPYC).", "PBEsol single point, with a search for lower electronic states, in the DFT code, 3 runs (137 atoms): 16 to 17 s each on one H100.", "RPBE stresses of the perfect crystal, for its lattice, in the DFT code (6 atoms): 49 s on 16 vCPUs (AMD EPYC).", "RPBE single point, with a search for lower electronic states, in the DFT code, 4 runs (137 to 138 atoms): 16 to 22 s each on one H100.", "r²SCAN single point, with a search for lower electronic states, in the DFT code (138 atoms): 25 s on one H200.", "PBEsol single point, with a search for lower electronic states, in the DFT code (138 atoms): 15 s on one H200.", "r²SCAN relaxations of forms, paths and saddles in the DFT code, 8 runs (95 atoms): 72 to 465 s each on 8 vCPUs (AMD EPYC 9755).", "r²SCAN single point, with a search for lower electronic states, in the DFT code, 7 runs (95 to 96 atoms): 247 to 513 s each on 8 vCPUs (AMD EPYC, AMD EPYC 9755).", "PBEsol single point, with a search for lower electronic states, in the DFT code, 3 runs (95 to 96 atoms): 120 to 158 s each on 8 vCPUs (AMD EPYC, AMD EPYC 9755).", "RPBE single point, with a search for lower electronic states, in the DFT code, 3 runs (95 to 96 atoms): 129 to 176 s each on 8 vCPUs (AMD EPYC, AMD EPYC 9755)."]}